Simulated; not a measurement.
{"material": "P6₃/mmc MgMoN₂(0001) on P6₃mc ZnO(11-20)", "family": "junctions of semiconductors and insulators", "design": {"substrate": "ZnO", "film": "MgMoN2", "fit": 1}, "method": "One abrupt interface between two stoichiometric slabs in vacuum, at 0 K, with the film strained to the substrate. Indices are on the axes of each space group's standard setting. Each crystal was relaxed beforehand in r²SCAN+rVV10 in VASP. The learned potential PET-MAD ranked its faces and endings, and with D3 chose the arrangement, and but for magnetic metals and some other magnets set the film's thinning and inner displacements and each slab's far face, which DFT holds as they are. r²SCAN+rVV10 in our DFT code (PAW, 480 eV, dipole correction) relaxed up to 6 Å on each side of the interface, and the same atoms of each slab alone, for up to three pairs of endings. The values are those of the pair with the highest work of separation less the cost of its two cuts, which is the potential's less what the bare slabs gain in DFT. Band edges are those of the unstrained bulk crystals in HSE06, plus any spin–orbit shift from r²SCAN in VASP, lined up by the atoms' potentials in each slab's middle, and followed to the interface along any field there.", "check_against_measurements": {"summary": "The valence offsets were compared with published measurements on 103 pairs, whatever face was measured, and the conduction offsets on 40, many of them derived from measured gaps. They were 0.91 and 0.93 eV off (root mean square). Half of the valence offsets were within 0.38 eV, but 19 missed by over 1 eV, and the worst by 3.9 eV. Sorted afterwards, those with a face that is said to be made neutral by a partly filled plane, or with a warning of a field, did no better than predicting no change, and those with a gap of over 6 eV were about 1.2 eV off. The work and the dipole are unchecked. About a fifth of the library was added after this comparison: most of its magnets, ordered alloys and semimetals, every crystal of over 24 atoms, and those with Pr, Nd or a noble gas.", "properties": {"valence offset": {"bar": "missed, with a mean error in a change of 0.92 eV, against a bar of 0.35 and 1.76 for predicting no change", "least_change_taken_as_resolved": "0.95 eV"}, "conduction offset": {"bar": "missed, with a mean error in a change of 0.70 eV, against a bar of 0.35 and 1.42 for predicting no change", "least_change_taken_as_resolved": "0.95 eV"}}}, "warnings": ["Nothing tests how far the two crystals would react in time, or whether this interface could be grown. Other faces, endings or oxygen contents can give very different values."], "caution": "Some of these results are doubtful; see the notes after them.", "substrate": {"formula": "ZnO", "space_group": "P6_3mc", "lattice_lengths_A": [3.232, 3.232, 5.202], "face": "(11-20)", "cells_in_the_ending": 1, "outer_planes_before_relaxing": "Zn₂O₂, Zn₂O₂ at 1.6 Å", "on_the_relaxed_bare_face": "each element's outermost atom lies at a depth of 0.0 Å for O and 0.2 Å for Zn", "hse06_gap_eV": 2.52, "r2scan_rvv10_gap_without_spin_orbit_coupling_eV": 1.19, "spin_orbit_coupling_included": true, "bare_ionisation_energy_eV": 7.19, "bare_electron_affinity_eV": 4.67}, "film": {"formula": "MgMoN2", "space_group": "P6_3/mmc", "lattice_lengths_A": [2.906, 2.906, 10.504], "face": "(0001)", "cells_in_the_ending": 2, "outer_planes_before_relaxing": "Mg, N₂ at 1.3 Å, Mo₂ at 2.6 Å", "on_the_relaxed_bare_face": "each element's outermost atom lies at a depth of 0.0 Å for Mg, 1.3 Å for N and 2.5 Å for Mo", "note": "The lattice lengths are the unstrained crystal's, and the bare levels the strained film's.", "hse06_gap_eV": 1.28, "r2scan_rvv10_gap_without_spin_orbit_coupling_eV": 0.87, "spin_orbit_coupling_included": true, "bare_ionisation_energy_eV": 2.81, "bare_electron_affinity_eV": 1.53}, "fit": "4 cells of MgMoN₂(0001) on 1 of ZnO(11-20), with [1-100] along [0001], in 29.1 Å² and 136 atoms; the film is strained by +3.3% and −3.7% in the plane and +0.4% along its normal", "values": {"valence_offset_eV": 2.99, "conduction_offset_eV": 1.75, "work_of_separation_J_per_m2": 2.08, "shortest_distance_across_A": 1.93, "interface_dipole_eV": -1.39, "alignment": "a broken gap (type III), with the lower conduction edge in ZnO and the higher valence edge in MgMoN₂"}, "standard_errors": {"valence_offset_eV": 0.2, "conduction_offset_eV": 0.2, "interface_dipole_eV": 0.2}, "definitions": {"valence_offset_eV": "The film's valence edge less the substrate's.", "conduction_offset_eV": "The film's conduction edge less the substrate's.", "work_of_separation_J_per_m2": "The energy to part the interface into two relaxed slabs, with the film still strained.", "shortest_distance_across_A": "The shortest distance between an atom of the substrate and one of the film.", "interface_dipole_eV": "How far joining raises the film's levels against the substrate's, from where a common vacuum level puts them.", "standard_errors": "Rough allowances for tied endings, a field in a slab, charge in r²SCAN's bands or a semimetal's gap on the k-mesh. They aren't statistical, and leave out the method's own error."}, "search": ["the learned potential PET-MAD, with D3's dispersion, relaxed 32 placings, and has a work of separation of 2.42 J/m² for this one", "ZnO ends, before relaxing and in one cell of its face, in Zn₂O₂, Zn₂O₂ at 1.6 Å", "MgMoN₂(0001) is made neutral by a partly filled outer plane, and ends, before relaxing and in 2 cells of its face, in Mg, N₂ at 1.3 Å, Mo₂ at 2.6 Å"], "other_endings": [], "bonding": "shortest distance across 1.93 Å (Mg–O, the film's atom first); contacts within 1.17 times their covalent radii and 0.7 Å of both atoms' shortest: Mg–O 6.9 per nm² at 1.93–1.95 Å", "structure": {"cell_A": [[5.202, 0.0, 0.0], [0.0, 5.598, 0.0], [0.0, 0.0, 64.0]], "symbols": "Zn Zn O O Zn Zn O O Zn Zn O O Zn Zn O O Zn Zn O O Zn Zn O O Zn Zn O O Zn Zn O O Zn Zn O O Zn Zn O O Zn Zn O O Zn Zn O O Zn Zn O O Zn Zn O O Mg N N Mo Mo N N Mg Mg N N Mo Mo N N Mg Mg N N Mo Mo N N Mg Mg N N Mo Mo N N Mg Mg N N Mo Mo N N Mg Mg N N Mo Mo N N Mg Mg N N Mo Mo N N Mg Mg N N Mo Mo N N Mg Mg N N Mo Mo N N Mg Mg N N Mo Mo N N Mg", "substrate_atoms": 56, "positions_from_the_learned_potential_A": [[5.06, 0.71, 7.84], [2.47, 4.9, 7.85], [3.24, 0.98, 7.6], [0.64, 4.63, 7.6], [5.2, 3.69, 9.17], [2.6, 1.91, 9.17], [3.23, 3.76, 9.22], [0.63, 1.84, 9.22], [5.19, 0.92, 10.85], [2.59, 4.68, 10.85], [3.22, 0.95, 10.82], [0.62, 4.65, 10.82], [0.0, 3.73, 12.44], [2.6, 1.87, 12.44], [3.23, 3.73, 12.44], [0.63, 1.87, 12.44], [0.0, 0.93, 14.05], [2.6, 4.66, 14.05], [3.23, 0.93, 14.05], [0.63, 4.66, 14.05], [0.0, 3.73, 15.67], [2.6, 1.87, 15.67], [3.23, 3.73, 15.67], [0.63, 1.87, 15.67], [0.0, 0.93, 17.29], [2.6, 4.66, 17.29], [3.23, 0.93, 17.29], [0.63, 4.66, 17.29], [0.0, 3.73, 18.9], [2.6, 1.87, 18.9], [3.23, 3.73, 18.9], [0.63, 1.87, 18.9], [0.0, 0.93, 20.52], [2.6, 4.66, 20.52], [3.23, 0.93, 20.52], [0.63, 4.66, 20.52], [0.0, 3.73, 22.13], [2.6, 1.87, 22.13], [3.23, 3.73, 22.13], [0.63, 1.87, 22.13], [5.19, 0.92, 23.71], [2.58, 4.65, 23.72], [3.22, 0.91, 23.75], [0.61, 4.66, 23.79], [5.15, 3.73, 25.37], [2.55, 1.89, 25.26], [3.18, 3.74, 25.39], [0.59, 1.87, 25.37], [5.14, 0.93, 26.93], [2.5, 4.7, 26.94], [3.18, 0.93, 26.92], [0.54, 4.66, 27.05], [5.07, 3.8, 28.68], [2.44, 2.09, 28.2], [3.11, 3.81, 28.63], [0.56, 1.93, 28.55], [5.13, 5.51, 56.4], [4.21, 1.31, 55.23], [1.57, 5.5, 55.15], [0.74, 1.3, 53.91], [3.3, 5.5, 54.0], [4.16, 1.31, 52.68], [1.6, 5.51, 52.63], [5.05, 5.51, 51.34], [2.46, 1.31, 51.33], [0.72, 1.31, 49.99], [3.32, 5.51, 49.99], [4.18, 1.31, 48.69], [1.58, 5.51, 48.69], [0.72, 1.31, 47.4], [3.32, 5.51, 47.4], [5.05, 5.51, 46.06], [2.45, 1.31, 46.06], [4.18, 1.31, 44.72], [1.58, 5.51, 44.72], [0.72, 1.31, 43.42], [3.32, 5.51, 43.42], [4.18, 1.31, 42.13], [1.58, 5.51, 42.13], [5.05, 5.51, 40.79], [2.45, 1.31, 40.79], [0.72, 1.31, 39.45], [3.32, 5.51, 39.45], [4.18, 1.31, 38.15], [1.58, 5.51, 38.15], [0.72, 1.31, 36.86], [3.32, 5.51, 36.86], [5.05, 5.5, 35.52], [2.45, 1.31, 35.51], [4.18, 1.31, 34.21], [1.58, 5.5, 34.18], [0.72, 1.31, 32.94], [3.34, 5.51, 32.89], [4.2, 1.3, 31.68], [1.55, 5.52, 31.6], [0.51, 1.25, 30.34], [5.13, 2.71, 56.4], [4.21, 4.1, 55.23], [1.57, 2.71, 55.15], [0.74, 4.1, 53.91], [3.3, 2.7, 54.0], [4.16, 4.11, 52.68], [1.6, 2.71, 52.63], [5.05, 2.71, 51.34], [2.46, 4.11, 51.33], [0.72, 4.11, 49.99], [3.32, 2.71, 49.99], [4.18, 4.11, 48.69], [1.58, 2.71, 48.69], [0.72, 4.11, 47.4], [3.32, 2.71, 47.4], [5.05, 2.71, 46.06], [2.45, 4.11, 46.06], [4.18, 4.11, 44.72], [1.58, 2.71, 44.72], [0.72, 4.11, 43.42], [3.32, 2.71, 43.42], [4.18, 4.11, 42.13], [1.58, 2.71, 42.13], [5.05, 2.71, 40.79], [2.45, 4.11, 40.79], [0.72, 4.11, 39.45], [3.32, 2.71, 39.45], [4.18, 4.11, 38.15], [1.58, 2.71, 38.15], [0.72, 4.11, 36.86], [3.32, 2.71, 36.86], [5.05, 2.71, 35.52], [2.45, 4.11, 35.51], [4.17, 4.11, 34.19], [1.58, 2.72, 34.19], [0.69, 4.1, 32.88], [3.33, 2.7, 32.89], [4.2, 4.11, 31.66], [1.56, 2.69, 31.61], [2.54, 4.13, 30.46]], "relaxed_positions_A": [[5.06, 0.71, 7.84], [2.47, 4.9, 7.85], [3.24, 0.98, 7.6], [0.64, 4.63, 7.6], [5.2, 3.69, 9.17], [2.6, 1.91, 9.17], [3.23, 3.76, 9.22], [0.63, 1.84, 9.22], [5.19, 0.92, 10.85], [2.59, 4.68, 10.85], [3.22, 0.95, 10.82], [0.62, 4.65, 10.82], [0.0, 3.73, 12.44], [2.6, 1.87, 12.44], [3.23, 3.73, 12.44], [0.63, 1.87, 12.44], [0.0, 0.93, 14.05], [2.6, 4.66, 14.05], [3.23, 0.93, 14.05], [0.63, 4.66, 14.05], [0.0, 3.73, 15.67], [2.6, 1.87, 15.67], [3.23, 3.73, 15.67], [0.63, 1.87, 15.67], [0.0, 0.93, 17.29], [2.6, 4.66, 17.29], [3.23, 0.93, 17.29], [0.63, 4.66, 17.29], [0.0, 3.73, 18.9], [2.6, 1.87, 18.9], [3.23, 3.73, 18.9], [0.63, 1.87, 18.9], [0.0, 0.93, 20.52], [2.6, 4.66, 20.52], [3.23, 0.93, 20.52], [0.63, 4.66, 20.52], [0.0, 3.73, 22.13], [2.6, 1.87, 22.13], [3.23, 3.73, 22.13], [0.63, 1.87, 22.13], [5.19, 0.93, 23.73], [2.58, 4.65, 23.73], [3.22, 0.92, 23.74], [0.6, 4.66, 23.78], [5.14, 3.74, 25.38], [2.54, 1.89, 25.27], [3.17, 3.74, 25.4], [0.58, 1.87, 25.37], [5.13, 0.93, 26.95], [2.48, 4.71, 26.96], [3.16, 0.94, 26.93], [0.51, 4.66, 27.07], [5.02, 3.76, 28.68], [2.45, 2.05, 28.27], [3.08, 3.81, 28.63], [0.54, 1.93, 28.56], [5.16, 5.5, 56.41], [4.24, 1.3, 55.23], [1.6, 5.5, 55.16], [0.77, 1.3, 53.91], [3.33, 5.5, 54.0], [4.19, 1.3, 52.68], [1.63, 5.5, 52.63], [5.08, 5.5, 51.34], [2.49, 1.31, 51.34], [0.75, 1.3, 49.99], [3.35, 5.5, 49.99], [4.21, 1.3, 48.7], [1.61, 5.5, 48.7], [0.75, 1.31, 47.4], [3.35, 5.5, 47.4], [5.08, 5.5, 46.06], [2.48, 1.3, 46.06], [4.21, 1.3, 44.72], [1.61, 5.5, 44.72], [0.75, 1.3, 43.43], [3.35, 5.5, 43.43], [4.21, 1.31, 42.13], [1.61, 5.5, 42.13], [5.08, 5.5, 40.79], [2.48, 1.3, 40.79], [0.75, 1.3, 39.45], [3.35, 5.5, 39.45], [4.21, 1.3, 38.16], [1.61, 5.5, 38.16], [0.75, 1.31, 36.86], [3.35, 5.5, 36.86], [5.09, 5.5, 35.51], [2.48, 1.31, 35.5], [4.21, 1.31, 34.2], [1.61, 5.49, 34.18], [0.75, 1.31, 32.94], [3.36, 5.52, 32.88], [4.23, 1.3, 31.69], [1.59, 5.52, 31.62], [0.54, 1.26, 30.37], [5.16, 2.7, 56.41], [4.24, 4.1, 55.23], [1.6, 2.7, 55.16], [0.77, 4.1, 53.91], [3.33, 2.7, 54.0], [4.19, 4.1, 52.68], [1.63, 2.7, 52.63], [5.08, 2.7, 51.34], [2.49, 4.1, 51.34], [0.75, 4.1, 49.99], [3.35, 2.7, 49.99], [4.21, 4.1, 48.7], [1.61, 2.7, 48.7], [0.75, 4.1, 47.4], [3.35, 2.7, 47.4], [5.08, 2.7, 46.06], [2.48, 4.1, 46.06], [4.21, 4.1, 44.72], [1.61, 2.7, 44.72], [0.75, 4.1, 43.43], [3.35, 2.7, 43.43], [4.21, 4.1, 42.13], [1.61, 2.7, 42.13], [5.08, 2.7, 40.79], [2.48, 4.1, 40.79], [0.75, 4.1, 39.45], [3.35, 2.7, 39.45], [4.21, 4.1, 38.16], [1.61, 2.7, 38.16], [0.75, 4.1, 36.86], [3.35, 2.7, 36.86], [5.09, 2.71, 35.51], [2.49, 4.1, 35.5], [4.21, 4.1, 34.17], [1.61, 2.72, 34.18], [0.72, 4.1, 32.87], [3.36, 2.69, 32.88], [4.23, 4.1, 31.64], [1.6, 2.69, 31.62], [2.56, 4.12, 30.49]], "largest_force_eV_per_A": 0.019}, "notes_on_the_results": {"warnings": ["The slab of ZnO carries a field, by which its levels are put 0.17 eV lower at the interface than in its middle. The values are less sure for that.", "Alone, the slab of MgMoN₂ has states deep in its gap, as a face that isn't fully reconstructed does. Its bare levels, the dipole and the work may therefore be far from a real surface's, and so may the line-up where the crystals hardly bond.", "In r²SCAN's narrower gaps the two crystals' bands overlap, so charge that passes between them may make the offsets too small.", "The joined cell has rearranged, moving an atom of Mg in MgMoN₂ by 1.9 Å, and another search could end elsewhere.", "Alone, the slab of MgMoN₂ has rearranged, moving an atom of Mg by 1.9 Å, much as in the joined cell. Its bare levels are that slab's, and the work is measured against it."]}, "run_times": ["structure search with the learned potential PET-MAD and D3 (136 atoms): 350 s on 16 vCPUs (AMD EPYC).", "r²SCAN+rVV10 potentials and edges of a bulk crystal in our DFT code, 2 runs (4 to 8 atoms): 4 s each on 16 vCPUs (AMD EPYC).", "HSE06 band edges of a bulk crystal in our DFT code, 2 runs (4 to 8 atoms): 5 to 13 s each on 16 vCPUs (AMD EPYC, Intel Xeon).", "r²SCAN+rVV10 relaxation of a slab in our DFT code, 3 runs (56 to 136 atoms): 25 to 558 s each on 16 vCPUs (AMD EPYC).", "r²SCAN+rVV10 single point of a slab in our DFT code, 3 runs (56 to 136 atoms): 25 to 164 s each on 16 vCPUs (AMD EPYC, Intel Xeon)."]}